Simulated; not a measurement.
{"series": "Adsorption of the disubstituted silanes, SiH2X2, on hydroxylated bixbyite In₂O₃(111), with 3.4 bridging OH per nm²", "what_changes": "the group X", "about": "These values are gathered from the members' own records, and the series may have further members that aren't given here. A pair of members is compared in the methods that have both. The methods disagree on it if two put it in opposite orders, each by more than any stated margin, and it's otherwise too close to tell if one is within that margin. Signs are counted likewise. A percentage is null where the mean size is within the margin. Agreement between methods doesn't show that they're right.", "quantities": [{"quantity": "adsorption energy, in eV", "methods_and_checks": ["Plane-wave PAW DFT, with one adsorbate in a periodic slab's cell. A learned potential proposed the poses, r²SCAN+rVV10 relaxed the best, and the other functionals took its lowest structure, which they relaxed again on metals and left as it was elsewhere, so another form may be lower in them. Each value is for the lowest structure found in which the adsorbate stays whole, counted from the clean slab and the free adsorbate, and is negative for binding. A member that reacted in every start, or in effect in its lowest structure, is missing. Reactions weren't searched for and no barrier was calculated, so a member with no remark on a lower product may be only metastable too. Members can also differ in their cell, as each one's coverage shows, and unlike surfaces in their slab's thickness and in how fully they're ended."], "members": [{"member": "SiH2Cl2", "note": "0.6 per nm²; Si bonded to the surface's O at 1.64 Å, hydrogen-bonded, with 1 In–O bond of the slab opened; its class is unchecked against measurements; its own record has a doubt", "r²SCAN+rVV10": -1.71, "rev-vdW-DF2": -1.39, "RPBE-D3": -1.28, "HSE06-D3": -1.87, "ωB97M-V": -1.72}, {"member": "SiH2I2", "note": "0.6 per nm²; Si bonded to the surface's O at 1.76 Å; the search also met a lower product of a reaction, at -3.79 eV in r²SCAN+rVV10; its class is unchecked against measurements", "r²SCAN+rVV10": -1.43, "rev-vdW-DF2": -1.1, "RPBE-D3": -0.98, "HSE06-D3": -1.7, "ωB97M-V": -1.47}, {"member": "SiH2(NEt2)2", "note": "0.6 per nm²; Si bonded to the surface's O at 1.73 Å, with 1 In–O bond of the slab opened; the search also met a lower product of a reaction, at -2.32 eV in r²SCAN+rVV10; that product may have a partly filled band, so its energy may depend more than usual on the coverage; its class is unchecked against measurements; its own record has a doubt", "r²SCAN+rVV10": -1.71, "rev-vdW-DF2": -1.2, "RPBE-D3": -1.05, "HSE06-D3": -1.81, "ωB97M-V": -1.71}, {"member": "SiH2(NHtBu)2", "note": "0.6 per nm²; Si bonded to the surface's O at 1.73 Å, hydrogen-bonded; the search also met a lower product of a reaction, at -2.14 eV in r²SCAN+rVV10; that product may have a partly filled band, so its energy may depend more than usual on the coverage; its class is unchecked against measurements; its own record has a doubt", "r²SCAN+rVV10": -1.91, "rev-vdW-DF2": -1.39, "RPBE-D3": -1.26, "HSE06-D3": -2.05, "ωB97M-V": -1.94}], "agreement": {"margin": 0.05, "all methods": {"on_each_member's_sign": {"agree": 4, "disagree": 0}, "on_each_pair's_order": {"agree": 4, "disagree": 0, "too_close_to_tell": 2}}, "rev-vdW-DF2 against r²SCAN+rVV10": {"on_each_member's_sign": {"agree": 4, "disagree": 0}, "on_each_pair's_order": {"agree": 4, "disagree": 0, "too_close_to_tell": 2}, "mean_difference": 0.42, "mean_absolute_difference_as_percent_of_the_mean_size": 24.9, "mean_absolute_difference_in_changes_between_members_as_percent_of_their_mean_size": 54.2}, "RPBE-D3 against r²SCAN+rVV10": {"on_each_member's_sign": {"agree": 4, "disagree": 0}, "on_each_pair's_order": {"agree": 4, "disagree": 0, "too_close_to_tell": 2}, "mean_difference": 0.547, "mean_absolute_difference_as_percent_of_the_mean_size": 32.4, "mean_absolute_difference_in_changes_between_members_as_percent_of_their_mean_size": 61.8}, "HSE06-D3 against r²SCAN+rVV10": {"on_each_member's_sign": {"agree": 4, "disagree": 0}, "on_each_pair's_order": {"agree": 5, "disagree": 0, "too_close_to_tell": 1}, "mean_difference": -0.168, "mean_absolute_difference_as_percent_of_the_mean_size": 9.9, "mean_absolute_difference_in_changes_between_members_as_percent_of_their_mean_size": 36.8}, "ωB97M-V against r²SCAN+rVV10": {"on_each_member's_sign": {"agree": 4, "disagree": 0}, "on_each_pair's_order": {"agree": 5, "disagree": 0, "too_close_to_tell": 1}, "mean_difference": -0.02, "mean_absolute_difference_as_percent_of_the_mean_size": 1.2, "mean_absolute_difference_in_changes_between_members_as_percent_of_their_mean_size": 9.7}}}]}